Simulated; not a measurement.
{"series": "Core-level shifts of Al in rutile TiO₂", "what_changes": "its site, its partner and the charge", "about": "These values are gathered from the members' own records, and the series may have further members that aren't given here. A pair of members is compared in the methods that have both. The methods disagree on it if two put it in opposite orders, each by more than any stated margin, and it's otherwise too close to tell if one is within that margin. Signs are counted likewise. A percentage is null where the mean size is within the margin. Agreement between methods doesn't show that they're right.", "quantities": [{"quantity": "its Al 2p shift, against the line of Al_Ti(-1) in the same crystal, in eV", "methods_and_checks": ["Each is a ΔSCF shift in VASP, with a whole core hole, on r²SCAN's structure in a cell of 144 sites, and is positive for a higher binding energy. A small v is a vacancy. This method missed its lab check: r²SCAN's shifts of hosts' atoms were a mean 56% off those measured for the same bonds at surfaces, at interfaces and in films, mostly too large at charged defects and too small at neutral ones, and its shifts of guests were 89% off. That of Si–H in silicon had the wrong sign, and no metal's line was checked. In our tests on a few gas molecules, the frozen core of this PAW file for Al put two Al 2p shifts a mean 0.15 eV (12%) off all-electron ΔSCF's in PySCF."], "members": [{"member": "Al_Ti–F_O(0)", "note": "The Al has 5 O at 1.87 to 1.94 Å and 1 F at 1.91 Å.", "r²SCAN": 0.23, "HSE06": 0.26, "PBEsol": 0.21}, {"member": "Al_Ti–Ga_Ti(-2)", "note": "The Al has 6 O at 1.89 to 1.95 Å.", "r²SCAN": -0.05, "HSE06": -0.06, "PBEsol": -0.04}, {"member": "Al_Ti–H_i(0)", "note": "The Al has 6 O at 1.87 to 1.96 Å.", "r²SCAN": 0.06, "HSE06": 0.08, "PBEsol": 0.04}, {"member": "Al_Ti–Mg_Ti(-3)", "note": "The Al has 6 O at 1.87 to 1.95 Å.", "r²SCAN": -0.13, "HSE06": -0.14, "PBEsol": -0.1}, {"member": "Al_Ti–v_O(+1)", "note": "The Al has 5 O at 1.77 to 1.88 Å.", "r²SCAN": -0.13, "HSE06": -0.09, "PBEsol": -0.12}], "agreement": {"margin": 0.1, "all methods": {"on_each_member's_sign": {"agree": 1, "disagree": 0, "too_close_to_tell": 4}, "on_each_pair's_order": {"agree": 6, "disagree": 0, "too_close_to_tell": 4}}, "HSE06 against r²SCAN": {"on_each_member's_sign": {"agree": 2, "disagree": 0, "too_close_to_tell": 3}, "on_each_pair's_order": {"agree": 7, "disagree": 0, "too_close_to_tell": 3}, "mean_difference": 0.014, "mean_absolute_difference_as_percent_of_the_mean_size": 18.3, "mean_absolute_difference_in_changes_between_members_as_percent_of_their_mean_size": 15.4}, "PBEsol against r²SCAN": {"on_each_member's_sign": {"agree": 2, "disagree": 0, "too_close_to_tell": 3}, "on_each_pair's_order": {"agree": 6, "disagree": 0, "too_close_to_tell": 4}, "mean_difference": 0.002, "mean_absolute_difference_as_percent_of_the_mean_size": 15.0, "mean_absolute_difference_in_changes_between_members_as_percent_of_their_mean_size": 14.3}}}]}